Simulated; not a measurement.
{"series": "The slip by 1/2[1 -1 0] on (1 1 1), in the glide set in zinc-blende crystals", "what_changes": "the crystal", "about": "These values are gathered from the members' own records, and the series may have further members that aren't given here. A pair of members is compared in the methods that have both. The methods disagree on it if two put it in opposite orders, each by more than any stated margin, and it's otherwise too close to tell if one is within that margin. Signs are counted likewise. A percentage is null where the mean size is within the margin. Agreement between methods doesn't show that they're right.", "quantities": [{"quantity": "the highest energy on the straight path, in mJ/m²", "methods_and_checks": ["r²SCAN relaxed a member in the DFT code, with plane waves and PAW, and any other functional is a single point on that structure, scaled to its own volume but for HSE06 and TASK. The energy of slip hasn't been checked against measurements."], "members": [{"member": "BeSe", "r2SCAN": 3325.0, "HSE06": 3399.0, "PBEsol": 3399.0, "LDA": 3554.0}, {"member": "BeTe", "r2SCAN": 2668.0, "HSE06": 2739.0, "PBEsol": 2772.0, "LDA": 2886.0}, {"member": "BN", "note": "The free path has a cusp or a jump between two of its points, so its true top may lie between them.", "r2SCAN": 11905.0, "HSE06": 12283.0, "PBEsol": 11770.0, "LDA": 12253.0}, {"member": "BP", "r2SCAN": 7363.0, "HSE06": 7801.0, "PBEsol": 7091.0, "LDA": 7288.0}, {"member": "BAs", "r2SCAN": 6200.0, "HSE06": 6566.0, "PBEsol": 5990.0, "LDA": 6183.0}, {"member": "AlN", "r2SCAN": 8669.0, "HSE06": 8824.0, "PBEsol": 8109.0, "LDA": 8527.0}, {"member": "AlP", "r2SCAN": 4408.0, "HSE06": 4514.0, "PBEsol": 4144.0, "LDA": 4246.0}, {"member": "AlAs", "r2SCAN": 3902.0, "HSE06": 3991.0, "PBEsol": 3644.0, "LDA": 3757.0}, {"member": "AlSb", "r2SCAN": 3011.0, "HSE06": 3100.0, "PBEsol": 2834.0, "LDA": 2917.0}, {"member": "SiC", "note": "In HSE06 the DFT code warned of excitonic_instability and small_band_overlap. That is a numerical caution on a cell with little or no gap, and not a finding.", "r2SCAN": 9350.0, "HSE06": 9784.0, "PBEsol": 8792.0, "LDA": 9104.0}, {"member": "ZnS", "r2SCAN": 2833.0, "HSE06": 2846.0, "PBEsol": 2827.0, "LDA": 3036.0}, {"member": "ZnSe", "r2SCAN": 2480.0, "HSE06": 2488.0, "PBEsol": 2475.0, "LDA": 2663.0}, {"member": "ZnTe", "r2SCAN": 2024.0, "HSE06": 2023.0, "PBEsol": 2058.0, "LDA": 2214.0}, {"member": "GaN", "note": "In HSE06 the DFT code warned of gap_may_close. That is a numerical caution on a cell with little or no gap, and not a finding.", "r2SCAN": 6849.0, "HSE06": 7119.0, "PBEsol": 6460.0, "LDA": 6843.0}, {"member": "GaP", "r2SCAN": 4154.0, "HSE06": 4288.0, "PBEsol": 3941.0, "LDA": 4088.0}, {"member": "GaAs", "r2SCAN": 3580.0, "HSE06": 3698.0, "PBEsol": 3351.0, "LDA": 3509.0}, {"member": "GaSb", "note": "In HSE06 the DFT code warned of gap_may_close. That is a numerical caution on a cell with little or no gap, and not a finding.", "r2SCAN": 2714.0, "HSE06": 2820.0, "PBEsol": 2534.0, "LDA": 2666.0}, {"member": "CdS", "r2SCAN": 2148.0, "HSE06": 2150.0, "PBEsol": 2137.0, "LDA": 2311.0}, {"member": "CdSe", "note": "In HSE06 the DFT code warned of small_band_overlap. That is a numerical caution on a cell with little or no gap, and not a finding.", "r2SCAN": 1926.0, "HSE06": 1941.0, "PBEsol": 1920.0, "LDA": 2084.0}, {"member": "CdTe", "note": "In HSE06 the DFT code warned of small_band_overlap. That is a numerical caution on a cell with little or no gap, and not a finding.", "r2SCAN": 1625.0, "HSE06": 1634.0, "PBEsol": 1658.0, "LDA": 1805.0}, {"member": "InP", "note": "In HSE06 the DFT code warned of gap_may_close. That is a numerical caution on a cell with little or no gap, and not a finding.", "r2SCAN": 3247.0, "HSE06": 3344.0, "PBEsol": 3126.0, "LDA": 3265.0}, {"member": "InAs", "note": "In HSE06 the DFT code warned of gap_may_close. That is a numerical caution on a cell with little or no gap, and not a finding.", "r2SCAN": 2829.0, "HSE06": 2923.0, "PBEsol": 2672.0, "LDA": 2819.0}, {"member": "InSb", "note": "In HSE06 the DFT code warned of gap_may_close. That is a numerical caution on a cell with little or no gap, and not a finding.", "r2SCAN": 2246.0, "HSE06": 2332.0, "PBEsol": 2128.0, "LDA": 2256.0}], "agreement": {"margin": 5.0, "all methods": {"on_each_member's_sign": {"agree": 23, "disagree": 0}, "on_each_pair's_order": {"agree": 246, "disagree": 6, "too_close_to_tell": 1}}, "HSE06 against r2SCAN": {"on_each_member's_sign": {"agree": 23, "disagree": 0}, "on_each_pair's_order": {"agree": 252, "disagree": 0, "too_close_to_tell": 1}, "mean_difference": 137.0, "mean_absolute_difference_as_percent_of_the_mean_size": 3.2, "mean_absolute_difference_in_changes_between_members_as_percent_of_their_mean_size": 5.1}, "PBEsol against r2SCAN": {"on_each_member's_sign": {"agree": 23, "disagree": 0}, "on_each_pair's_order": {"agree": 248, "disagree": 4, "too_close_to_tell": 1}, "mean_difference": -158.0, "mean_absolute_difference_as_percent_of_the_mean_size": 4.1, "mean_absolute_difference_in_changes_between_members_as_percent_of_their_mean_size": 7.0}, "LDA against r2SCAN": {"on_each_member's_sign": {"agree": 23, "disagree": 0}, "on_each_pair's_order": {"agree": 246, "disagree": 5, "too_close_to_tell": 2}, "mean_difference": 35.6, "mean_absolute_difference_as_percent_of_the_mean_size": 3.0, "mean_absolute_difference_in_changes_between_members_as_percent_of_their_mean_size": 6.3}}}, {"quantity": "the highest energy on the path that relaxes sideways, in mJ/m²", "methods_and_checks": ["r²SCAN relaxed a member in the DFT code, with plane waves and PAW, and any other functional is a single point on that structure, scaled to its own volume but for HSE06 and TASK. The energy of slip hasn't been checked against measurements."], "members": [{"member": "BeSe", "r2SCAN": 982.0, "HSE06": 1018.0, "PBEsol": 1058.0, "LDA": 1115.0}, {"member": "BeTe", "r2SCAN": 841.0, "HSE06": 873.0, "PBEsol": 919.0, "LDA": 962.0}, {"member": "BN", "note": "The free path has a cusp or a jump between two of its points, so its true top may lie between them.", "r2SCAN": 3566.0, "HSE06": 3694.0, "PBEsol": 3596.0, "LDA": 3774.0}, {"member": "BP", "r2SCAN": 2890.0, "HSE06": 3059.0, "PBEsol": 2761.0, "LDA": 2837.0}, {"member": "BAs", "r2SCAN": 2486.0, "HSE06": 2614.0, "PBEsol": 2378.0, "LDA": 2448.0}, {"member": "AlN", "r2SCAN": 2288.0, "HSE06": 2281.0, "PBEsol": 2172.0, "LDA": 2295.0}, {"member": "AlP", "r2SCAN": 1472.0, "HSE06": 1481.0, "PBEsol": 1423.0, "LDA": 1463.0}, {"member": "AlAs", "r2SCAN": 1344.0, "HSE06": 1357.0, "PBEsol": 1296.0, "LDA": 1336.0}, {"member": "AlSb", "r2SCAN": 1130.0, "HSE06": 1143.0, "PBEsol": 1097.0, "LDA": 1127.0}, {"member": "SiC", "note": "In HSE06 the DFT code warned of excitonic_instability and small_band_overlap. That is a numerical caution on a cell with little or no gap, and not a finding.", "r2SCAN": 3069.0, "HSE06": 3144.0, "PBEsol": 2910.0, "LDA": 3009.0}, {"member": "ZnS", "r2SCAN": 774.0, "HSE06": 769.0, "PBEsol": 805.0, "LDA": 885.0}, {"member": "ZnSe", "r2SCAN": 714.0, "HSE06": 708.0, "PBEsol": 750.0, "LDA": 820.0}, {"member": "ZnTe", "r2SCAN": 616.0, "HSE06": 612.0, "PBEsol": 661.0, "LDA": 720.0}, {"member": "GaN", "note": "In HSE06 the DFT code warned of gap_may_close. That is a numerical caution on a cell with little or no gap, and not a finding.", "r2SCAN": 1842.0, "HSE06": 1853.0, "PBEsol": 1775.0, "LDA": 1894.0}, {"member": "GaP", "r2SCAN": 1437.0, "HSE06": 1447.0, "PBEsol": 1412.0, "LDA": 1479.0}, {"member": "GaAs", "r2SCAN": 1332.0, "HSE06": 1341.0, "PBEsol": 1297.0, "LDA": 1362.0}, {"member": "GaSb", "note": "In HSE06 the DFT code warned of gap_may_close. That is a numerical caution on a cell with little or no gap, and not a finding.", "r2SCAN": 1114.0, "HSE06": 1137.0, "PBEsol": 1056.0, "LDA": 1111.0}, {"member": "CdS", "r2SCAN": 613.0, "HSE06": 591.0, "PBEsol": 631.0, "LDA": 702.0}, {"member": "CdSe", "note": "In HSE06 the DFT code warned of small_band_overlap. That is a numerical caution on a cell with little or no gap, and not a finding.", "r2SCAN": 575.0, "HSE06": 559.0, "PBEsol": 602.0, "LDA": 669.0}, {"member": "CdTe", "note": "In HSE06 the DFT code warned of small_band_overlap. That is a numerical caution on a cell with little or no gap, and not a finding.", "r2SCAN": 502.0, "HSE06": 492.0, "PBEsol": 541.0, "LDA": 600.0}, {"member": "InP", "note": "In HSE06 the DFT code warned of gap_may_close. That is a numerical caution on a cell with little or no gap, and not a finding.", "r2SCAN": 1105.0, "HSE06": 1111.0, "PBEsol": 1105.0, "LDA": 1166.0}, {"member": "InAs", "note": "In HSE06 the DFT code warned of gap_may_close. That is a numerical caution on a cell with little or no gap, and not a finding.", "r2SCAN": 1043.0, "HSE06": 1054.0, "PBEsol": 1031.0, "LDA": 1093.0}, {"member": "InSb", "note": "In HSE06 the DFT code warned of gap_may_close. That is a numerical caution on a cell with little or no gap, and not a finding.", "r2SCAN": 911.0, "HSE06": 928.0, "PBEsol": 887.0, "LDA": 942.0}], "agreement": {"margin": 5.0, "all methods": {"on_each_member's_sign": {"agree": 23, "disagree": 0}, "on_each_pair's_order": {"agree": 245, "disagree": 6, "too_close_to_tell": 2}}, "HSE06 against r2SCAN": {"on_each_member's_sign": {"agree": 23, "disagree": 0}, "on_each_pair's_order": {"agree": 252, "disagree": 0, "too_close_to_tell": 1}, "mean_difference": 27.0, "mean_absolute_difference_as_percent_of_the_mean_size": 2.3, "mean_absolute_difference_in_changes_between_members_as_percent_of_their_mean_size": 5.2}, "PBEsol against r2SCAN": {"on_each_member's_sign": {"agree": 23, "disagree": 0}, "on_each_pair's_order": {"agree": 246, "disagree": 4, "too_close_to_tell": 3}, "mean_difference": -21.0, "mean_absolute_difference_as_percent_of_the_mean_size": 3.8, "mean_absolute_difference_in_changes_between_members_as_percent_of_their_mean_size": 8.0}, "LDA against r2SCAN": {"on_each_member's_sign": {"agree": 23, "disagree": 0}, "on_each_pair's_order": {"agree": 245, "disagree": 6, "too_close_to_tell": 2}, "mean_difference": 50.6, "mean_absolute_difference_as_percent_of_the_mean_size": 4.6, "mean_absolute_difference_in_changes_between_members_as_percent_of_their_mean_size": 8.2}}}]}